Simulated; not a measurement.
{"formula": "Ac2B4O9", "space_group": "P-1", "property": "orbital make-up of the electronic states", "method": {"name": "r²SCAN, with Löwdin's projections of the states", "program": "our DFT code", "known_error": "In our tests on 61 crystals, our DFT code and VASP agreed within 0.05 eV on a centre and 1 point on a share nine times in ten, but another choice of orbitals often changes a share by 10 to 60% of itself, and typically moves a centre by 0.1 eV, or by 0.3 for an early metal's d and 0.7 for a metal's p."}, "notes": ["Our DFT code projects the states on free atoms' orbitals, made orthogonal by Löwdin's method, and our own script averages over energy, so counts and shares are approximate.", "A shell's centre is the mean energy of the middle 80% of its filled states, over all its element's atoms, and its marks are the means around their 10% and 90% points. Its count includes its share of the bonds, so a formally empty shell has one too.", "What a shell has below the lowest energy that is counted, as in the 2s bands of N, O and F, is left out, so its count can be short.", "Energies are from the valence-band top, and states are counted down to −12 eV. A shell may have gaps between its marks, so its centre is a mean and needn't be a level. Weight in a distant band can pull a mark far out, and the centre too.", "The shares of the highest filled and the lowest empty state are means over any states that are degenerate with them. Those within 0.3 eV can differ, since a flatter band nearby can outweigh that state.", "The rest of the states lies in shells that aren't named, such as most elements' outer s, or in no orbital, as between the atoms. Most metals' empty p shells aren't projected on, so their neighbours' counts and shares take in part of that weight.", "The d shell of Ac is wide enough to take in part of the neighbours' states, so its weight in the filled states can be too high.", "The f shell of Ac is empty in the free atom, so its count is mixed in from other states, and its weight in the filled states depends much on the projection.", "r²SCAN puts the empty f levels of Ac too low, so their share of the lowest empty states can be too high.", "The values leave out spin–orbit coupling.", "The remaining notes are on the crystal's structure and ground state.", "The gap in r²SCAN is typically 20 to 30% too narrow, by our tests."], "structure": {"cell": {"a": 6.455, "b": 6.907, "c": 7.862, "alpha": 101.5, "beta": 96.17, "gamma": 102.62}, "sites": [["Ac", "2i", 0.035, 0.0946, 0.2782], ["Ac", "2i", 0.385, 0.68, 0.3541], ["B", "2i", 0.1293, 0.3585, 0.6605], ["B", "2i", 0.1635, 0.6615, 0.9236], ["B", "2i", 0.2189, 0.336, 0.9785], ["B", "2i", 0.492, 0.1643, 0.178], ["O", "2i", 0.0101, 0.765, 0.0122], ["O", "2i", 0.0518, 0.5307, 0.7536], ["O", "2i", 0.062, 0.8061, 0.4271], ["O", "2i", 0.2542, 0.2703, 0.7981], ["O", "2i", 0.2659, 0.5544, 0.0306], ["O", "2i", 0.2724, 0.407, 0.5359], ["O", "2i", 0.3205, 0.838, 0.8881], ["O", "2i", 0.3476, 0.2729, 0.1235], ["O", "2i", 0.4434, 0.0685, 0.311]], "relaxed_in": "r²SCAN", "starting_structure": "a guess, made by putting other elements into another crystal's structure, and relaxing or resizing it with learned potentials"}, "values": {"filled_shells": {"Ac 6d": {"electrons_per_atom": 1.0, "centre_eV": -2.57, "lower_mark_eV": -5.5, "upper_mark_eV": -0.7}, "Ac 5f": {"electrons_per_atom": 0.4, "centre_eV": -2.19, "lower_mark_eV": -6.0, "upper_mark_eV": -0.4}, "B 2p": {"electrons_per_atom": 1.0, "centre_eV": -5.1, "lower_mark_eV": -7.6, "upper_mark_eV": -2.6}, "O 2p": {"electrons_per_atom": 4.8, "centre_eV": -2.69, "lower_mark_eV": -6.8, "upper_mark_eV": -0.5}}, "shares_within_0.3_eV_of_the_valence_band_top_percent": {"O 2p": 93, "Ac 5f": 2, "Ac 6d": 2, "the rest": 3}, "shares_within_0.3_eV_of_the_conduction_band_bottom_percent": {"Ac 6d": 66, "Ac 5f": 14, "O 2p": 7, "B 2p": 5, "the rest": 7}, "shares_of_the_highest_filled_state_percent": {"O 2p": 94, "Ac 6d": 2, "Ac 5f": 1, "the rest": 2}, "shares_of_the_lowest_empty_state_percent": {"Ac 6d": 70, "Ac 5f": 13, "O 2p": 7, "B 2p": 4, "the rest": 7}}, "ground_state": {"method": "r²SCAN", "program": "our DFT code", "energy_above_hull_meV_per_atom": 27, "magnetic_order": "none"}, "run_times": {"this_property": ["Our DFT code, r²SCAN single point with density of states (30 atoms, 4×4×4 k-mesh, 648-point k-mesh for the density of states): 3.9 min on 16 vCPUs (Intel Xeon)."]}}